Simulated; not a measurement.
{"formula": "K3MgIr2O9", "space_group": "P6_3/mmc", "property": "magnetic ground state among collinear orders", "method": {"name": "r²SCAN", "program": "The DFT code, and the DFT code for spin–orbit coupling, in r²SCAN's locally collinear form", "known_error": "On oxides and halides that come out as metals without a U in our tests, it told rightly whether a magnet has a net moment or is an antiferromagnet in 25 of 44, and gave moments to 32 of 38 that have no magnetic order. Its competing phases and elements may have used any of our builds. Put on one zero, their energies agreed within 0.13 meV per atom in nine of ten, but about one magnetic run in fifty ended in another state."}, "notes": ["The moments are spins alone, and a site's is that within a sphere whose radius is about 0.4 of its atom's shortest bond. That holds only a third to three quarters of a 4d or 5d ion's spin.", "A label such as O2 counts that element's sites, in the structure's order.", "The values with spin–orbit coupling rest on a further run, with no atom moved and the spins started along c. All the others leave it out.", "Without a U, r²SCAN can turn an insulating oxide or halide with moments into a metal.", "The magnetic orders were compared without spin–orbit coupling, which is strong on Ir, and can change which is lowest.", "r²SCAN can give a metal moments that are too large, or that the real one lacks, and can choose the wrong order."], "caution": "Some of these results are doubtful; see the notes after them.", "values": {"magnetic_order": "antiferromagnetic", "kind_of_order_is_decided_in_this_method": false, "net_moment_μB_per_formula_unit": 0.0, "site_moments_μB": {"Ir": [0.71, -0.71], "O2": [0.33, -0.33, 0.17, -0.17]}, "with_spin_orbit": {"sizes_of_spin_moments_μB": {"Ir": 0.65, "O": {"from": 0.02, "to": 0.3}}}, "without_it_on_the_same_k_points": {"sizes_of_spin_moments_μB": {"Ir": 0.72, "O": {"from": 0.0, "to": 0.33}}}, "list_of_orders": [{"order": "spins opposed in none of the Ir–Ir pairs at 2.79 Å and all at 5.34 Å", "energy_meV_per_magnetic_atom": -96}, {"order": "the ground state's order (spins opposed in all of the Ir–Ir pairs at 2.79 Å and 2/3 at 5.34 Å)", "energy_meV_per_magnetic_atom": -80}, {"order": "spins opposed in all of the Ir–Ir pairs at 2.79 Å and all at 5.34 Å", "energy_meV_per_magnetic_atom": -75}, {"order": "spins opposed in none of the Ir–Ir pairs at 2.79 Å and 2/3 at 5.34 Å", "energy_meV_per_magnetic_atom": -60}, {"order": "parallel spins", "energy_meV_per_magnetic_atom": 0}]}, "structure": {"cell": {"a": 5.762, "c": 13.845}, "sites": [["K", "2b", 0, 0, 0.25], ["K", "4f", "1/3", "2/3", 0.1004], ["Mg", "2a", 0, 0, 0], ["Ir", "4f", "1/3", "2/3", 0.6483], ["O", "6h", 0.5251, 0.0502, 0.25], ["O", "12k", 0.1736, 0.3472, 0.5812]], "relaxed_in": "r²SCAN", "starting_structure": "a guess, made by putting other elements into another crystal's structure, and relaxing or resizing it with learned potentials"}, "ground_state": {"method": "r²SCAN", "program": "The DFT code, and the DFT code for spin–orbit coupling, in r²SCAN's locally collinear form", "energy_above_hull_meV_per_atom": 0}, "notes_on_the_results": {"notes": ["By their coarse meshes of k-points, the list's energies can be several meV off.", "The magnetic order is undecided, since the states that were compared may fill their orbitals differently. The values are for the one that ends lowest. Spins are opposed in all of the Ir–Ir pairs at 2.82 Å. The spins form alternating (102) layers, 1.1 to 1.5 Å apart.", "This is the lowest state found from 14 collinear starts. The list's distances and energies, per Ir, are from rougher runs with fewer k-points, on the structure relaxed from parallel spins. With the two compared states relaxed and with the full k-points, this state lies 112 meV per Ir below parallel spins. The order that is lowest in the list ends 11.3 meV per Ir above this one. The list leaves out further states, from −60 up.", "This order drops a symmetry axis through the Ir ions, whose partly filled d level can then take a filling of its orbitals that parallel spins may have missed. So its difference from parallel spins may not be a coupling of the spins, and the order is in doubt.", "In its magnetic order, a distortion strains the crystal by up to 0.5% and shifts atoms by up to 0.07 Å, which is averaged out in the structure that is given. Before that averaging, Ir has 6 O at 1.84 to 2.00 Å.", "With spin–orbit coupling, Ir's spin density can point many ways within each atom, and r²SCAN has no unique form for that. The run with it takes the locally collinear form, which follows the spin's direction at each point. The gap and Ir's spin can depend strongly on that choice, and on the code. The projected form, which is the DFT code's default and takes only the spin along one axis, tends to give narrower gaps, and the multicollinear form wider ones. None is known to be the most accurate.", "The integral of the spin density's size, whatever its direction, is 3.73 μB per formula unit with the coupling and 3.97 without it."]}}